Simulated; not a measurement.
{"series": "Single impacts of Cl on bare Ru(0001), along the normal, aimed at point 1 of an evenly scattered sequence", "what_changes": "the impact's energy", "about": "These values are gathered from the members' own records, and the series may have further members that aren't given here. A pair of members is compared in the methods that have both. The methods disagree on it if two put it in opposite orders, each by more than any stated margin, and it's otherwise too close to tell if one is within that margin. Signs are counted likewise. A percentage is null where the mean size is within the margin. Agreement between methods doesn't show that they're right.", "quantities": [{"quantity": "the share of its energy that the projectile takes away, in %", "methods_and_checks": ["Each value is from one trajectory of a neutral atom into a slab at rest, by Born–Oppenheimer dynamics in VASP in the functional that is named. It hasn't been checked against measurements. The periodic cells are small, which can change what leaves and the damage. Such cells were tested against much larger ones with Ar, on a learned potential. Where either cell lost an atom off its top, both lost as many in about 70%. The counts of broken bonds differed by 28% of their mean. Bonds are judged by distance."], "members": [{"member": "5 eV", "note": "In r²SCAN: The Cl stays, and once relaxed lies 2.0 Å above the host's top, bonded to 3 Ru (2.50 to 2.51 Å). Nothing leaves within 395 fs. Once relaxed, the slab's remaining atoms are within 0.1 Å of their places, and no bond between them is broken or new. Its own record lists a doubt.", "r²SCAN": 0.0}, {"member": "25 eV", "note": "In r²SCAN: The Cl is reflected, and keeps 10.03 eV (40.1% of its energy). Nothing else leaves within 156 fs. No bond is left broken or new.", "r²SCAN": 40.1}]}, {"quantity": "the projectile's greatest depth beneath the host's highest atom, in Å", "methods_and_checks": ["Each value is from one trajectory of a neutral atom into a slab at rest, by Born–Oppenheimer dynamics in VASP in the functional that is named. It hasn't been checked against measurements."], "members": [{"member": "5 eV", "note": "Its own record lists a doubt.", "r²SCAN": -1.39}, {"member": "25 eV", "r²SCAN": -0.96}]}, {"quantity": "the greatest kinetic energy of any of the slab's atoms, in eV", "methods_and_checks": ["Each value is from one trajectory of a neutral atom into a slab at rest, by Born–Oppenheimer dynamics in VASP in the functional that is named. It hasn't been checked against measurements."], "members": [{"member": "5 eV", "note": "Its own record lists a doubt.", "r²SCAN": 3.16}, {"member": "25 eV", "r²SCAN": 10.34}]}, {"quantity": "the potential energy at the step with the greatest force on the projectile, in eV", "methods_and_checks": ["Single points in VASP on structures from one r²SCAN trajectory for each member, counted from the slab at rest and the projectile far away. All the methods share those structures, and what an impact leaves is partly chance, so their agreement doesn't make a jump between members a trend. No such energy has been checked against a measurement."], "members": [{"member": "5 eV", "note": "Its own record lists a doubt.", "r²SCAN": 1.93, "r²SCAN+rVV10": 1.71, "PBEsol": 1.3, "RPBE": 2.67}, {"member": "25 eV", "r²SCAN": 12.87, "r²SCAN+rVV10": 12.64, "PBEsol": 12.06, "RPBE": 13.76}], "agreement": {"margin": 0.2, "all methods": {"on_each_member's_sign": {"agree": 2, "disagree": 0}, "on_each_pair's_order": {"agree": 1, "disagree": 0}}, "r²SCAN+rVV10 against r²SCAN": {"on_each_member's_sign": {"agree": 2, "disagree": 0}, "on_each_pair's_order": {"agree": 1, "disagree": 0}, "mean_difference": -0.225, "mean_absolute_difference_as_percent_of_the_mean_size": 3.0, "mean_absolute_difference_in_changes_between_members_as_percent_of_their_mean_size": 0.1}, "PBEsol against r²SCAN": {"on_each_member's_sign": {"agree": 2, "disagree": 0}, "on_each_pair's_order": {"agree": 1, "disagree": 0}, "mean_difference": -0.72, "mean_absolute_difference_as_percent_of_the_mean_size": 9.7, "mean_absolute_difference_in_changes_between_members_as_percent_of_their_mean_size": 1.6}, "RPBE against r²SCAN": {"on_each_member's_sign": {"agree": 2, "disagree": 0}, "on_each_pair's_order": {"agree": 1, "disagree": 0}, "mean_difference": 0.815, "mean_absolute_difference_as_percent_of_the_mean_size": 11.0, "mean_absolute_difference_in_changes_between_members_as_percent_of_their_mean_size": 1.4}}}]}